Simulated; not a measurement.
{"series": "Light impurities in IrO₂, at O vacancies", "what_changes": "the guest", "about": "These values are gathered from the members' own records, and the series may have further members that aren't given here. A pair of members is compared in the methods that have both. The methods disagree on it if two put it in opposite orders, each by more than any stated margin, and it's otherwise too close to tell if one is within that margin. Signs are counted likewise. A percentage is null where the mean size is within the margin. Agreement between methods doesn't show that they're right.", "quantities": [{"quantity": "the static solution energy from the guest's element, with the removed atom going to its own pure element, in eV", "methods_and_checks": ["Calculated in VASP, in an ideal crystal, at r²SCAN's structures, which began from learned potentials' searches. The other methods are single points. We found no sound measurement for this sort of guest and host, so these values are unchecked."], "members": [{"member": "H", "note": "The guest's element is taken as H₂ gas.", "r²SCAN": 2.8, "r²SCAN+rVV10": 2.89, "PBEsol": 2.8, "RPBE": 2.46}, {"member": "He", "note": "The guest's element is taken as He gas.", "r²SCAN": 5.49, "r²SCAN+rVV10": 5.57, "PBEsol": 5.35, "RPBE": 4.91}, {"member": "B", "note": "The guest's element is taken as α-rhombohedral B. That vacancy isn't a plain one: with the guest a host atom leaves its site.", "r²SCAN": 2.43, "r²SCAN+rVV10": 2.52, "PBEsol": 2.57, "RPBE": 1.97}, {"member": "C", "note": "The guest's element is taken as diamond, which is not its standard state.", "r²SCAN": 2.95, "r²SCAN+rVV10": 3.09, "PBEsol": 2.97, "RPBE": 2.26}, {"member": "N", "note": "The guest's element is taken as N₂ gas.", "r²SCAN": 1.94, "r²SCAN+rVV10": 1.93, "PBEsol": 1.72, "RPBE": 1.78}, {"member": "F", "note": "The guest's element is taken as F₂ gas.", "r²SCAN": 0.04, "r²SCAN+rVV10": 0.1, "PBEsol": 0.55, "RPBE": 0.21}, {"member": "P", "note": "The guest's element is taken as P₂ gas, which is not its standard state.", "r²SCAN": 1.75, "r²SCAN+rVV10": 1.72, "PBEsol": 1.67, "RPBE": 1.49}, {"member": "S", "note": "The guest's element is taken as S₂ gas, which is not its standard state.", "r²SCAN": 1.83, "r²SCAN+rVV10": 1.78, "PBEsol": 1.68, "RPBE": 1.64}, {"member": "Cl", "note": "The guest's element is taken as Cl₂ gas.", "r²SCAN": 3.07, "r²SCAN+rVV10": 3.03, "PBEsol": 3.11, "RPBE": 3.01}, {"member": "Ar", "note": "The guest's element is taken as Ar gas.", "r²SCAN": 8.45, "r²SCAN+rVV10": 8.44, "PBEsol": 8.5, "RPBE": 8.4}, {"member": "Br", "note": "The guest's element is taken as Br₂ gas, which is not its standard state.", "r²SCAN": 4.83, "r²SCAN+rVV10": 4.78, "PBEsol": 4.73, "RPBE": 4.62}, {"member": "I", "note": "The guest's element is taken as I₂ gas, which is not its standard state. Its own record lists a doubt.", "r²SCAN": 7.48, "r²SCAN+rVV10": 7.37, "PBEsol": 7.13, "RPBE": 6.95}], "agreement": {"margin": 0.03, "all methods": {"on_each_member's_sign": {"agree": 12, "disagree": 0}, "on_each_pair's_order": {"agree": 63, "disagree": 2, "too_close_to_tell": 1}}, "r²SCAN+rVV10 against r²SCAN": {"on_each_member's_sign": {"agree": 12, "disagree": 0}, "on_each_pair's_order": {"agree": 65, "disagree": 1}, "mean_difference": 0.0133, "mean_absolute_difference_as_percent_of_the_mean_size": 1.8, "mean_absolute_difference_in_changes_between_members_as_percent_of_their_mean_size": 3.1}, "PBEsol against r²SCAN": {"on_each_member's_sign": {"agree": 12, "disagree": 0}, "on_each_pair's_order": {"agree": 65, "disagree": 0, "too_close_to_tell": 1}, "mean_difference": -0.0233, "mean_absolute_difference_as_percent_of_the_mean_size": 4.2, "mean_absolute_difference_in_changes_between_members_as_percent_of_their_mean_size": 8.3}, "RPBE against r²SCAN": {"on_each_member's_sign": {"agree": 12, "disagree": 0}, "on_each_pair's_order": {"agree": 65, "disagree": 1}, "mean_difference": -0.28, "mean_absolute_difference_as_percent_of_the_mean_size": 8.6, "mean_absolute_difference_in_changes_between_members_as_percent_of_their_mean_size": 10.5}}}, {"quantity": "the static binding energy of an interstitial guest to the vacancy, positive where they attract, in eV", "methods_and_checks": ["Calculated in VASP, in an ideal crystal, at r²SCAN's structures, which began from learned potentials' searches. The other methods are single points. We found no sound measurement for this sort of guest and host, so these values are unchecked."], "members": [{"member": "H", "r²SCAN": 0.83, "r²SCAN+rVV10": 0.83, "PBEsol": 0.79, "RPBE": 0.71}, {"member": "He", "r²SCAN": 0.17, "r²SCAN+rVV10": 0.14, "PBEsol": 0.16, "RPBE": 0.25}, {"member": "B", "note": "That vacancy isn't a plain one: with the guest a host atom leaves its site.", "r²SCAN": 0.59, "r²SCAN+rVV10": 0.65, "PBEsol": 0.95, "RPBE": 0.79}, {"member": "C", "r²SCAN": 4.58, "r²SCAN+rVV10": 4.56, "PBEsol": 4.33, "RPBE": 4.21}, {"member": "N", "r²SCAN": 5.71, "r²SCAN+rVV10": 5.68, "PBEsol": 5.44, "RPBE": 5.3}, {"member": "F", "r²SCAN": 5.44, "r²SCAN+rVV10": 5.29, "PBEsol": 4.78, "RPBE": 5.04}, {"member": "P", "r²SCAN": 2.57, "r²SCAN+rVV10": 2.61, "PBEsol": 3.09, "RPBE": 2.74}, {"member": "S", "r²SCAN": 5.5, "r²SCAN+rVV10": 5.42, "PBEsol": 5.12, "RPBE": 5.13}, {"member": "Cl", "r²SCAN": 6.67, "r²SCAN+rVV10": 6.67, "PBEsol": 6.41, "RPBE": 6.1}, {"member": "Ar", "r²SCAN": 4.35, "r²SCAN+rVV10": 4.19, "PBEsol": 3.65, "RPBE": 3.88}, {"member": "Br", "r²SCAN": 6.3, "r²SCAN+rVV10": 6.12, "PBEsol": 5.59, "RPBE": 5.91}, {"member": "I", "note": "Its own record lists a doubt.", "r²SCAN": 4.74, "r²SCAN+rVV10": 4.74, "PBEsol": 4.61, "RPBE": 4.45}], "agreement": {"margin": 0.03, "all methods": {"on_each_member's_sign": {"agree": 12, "disagree": 0}, "on_each_pair's_order": {"agree": 65, "disagree": 1}}, "r²SCAN+rVV10 against r²SCAN": {"on_each_member's_sign": {"agree": 12, "disagree": 0}, "on_each_pair's_order": {"agree": 66, "disagree": 0}, "mean_difference": -0.0458, "mean_absolute_difference_as_percent_of_the_mean_size": 1.6, "mean_absolute_difference_in_changes_between_members_as_percent_of_their_mean_size": 3.4}, "PBEsol against r²SCAN": {"on_each_member's_sign": {"agree": 12, "disagree": 0}, "on_each_pair's_order": {"agree": 65, "disagree": 1}, "mean_difference": -0.211, "mean_absolute_difference_as_percent_of_the_mean_size": 9.0, "mean_absolute_difference_in_changes_between_members_as_percent_of_their_mean_size": 17.0}, "RPBE against r²SCAN": {"on_each_member's_sign": {"agree": 12, "disagree": 0}, "on_each_pair's_order": {"agree": 65, "disagree": 1}, "mean_difference": -0.245, "mean_absolute_difference_as_percent_of_the_mean_size": 8.1, "mean_absolute_difference_in_changes_between_members_as_percent_of_their_mean_size": 11.1}}}]}